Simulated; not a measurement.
{"formula": "CuOsF7", "space_group": "Imma", "property": "refractive index and optical absorption", "method": {"name": "r²SCAN by independent particles, moved to HSE06's gap, without excitons, local fields, phonons or spin–orbit coupling", "program": "dft", "known_error": "We have no test on magnets, and in our tests on 54 other crystals with direct gaps over 1.2 eV, it missed the refractive index measured below the gap by 3% on average."}, "notes": ["Spin–orbit coupling, which is left out, may change the gap and this spectrum.", "The onsets share the error of HSE06's gap. In our tests on 44 magnetic insulators of 3d metals, HSE06 missed the measured gap, mostly an edge of absorption, by 0.7 eV on average, and was usually too wide.", "Coordinates of k are in the reciprocal axes of the conventional cell.", "The remaining notes are on the crystal's structure and ground state.", "The magnetic orders were compared without spin–orbit coupling, which is strong on Os, and can change which is lowest.", "r²SCAN can choose the wrong magnetic order, or give one to a crystal that really has none."], "caution": "Some of these results are doubtful; see the notes after them.", "structure": {"cell": {"a": 7.026, "b": 11.151, "c": 6.937}, "sites": [["Cu", "4c", 0.25, 0.25, 0.25], ["Os", "4a", 0, 0, 0], ["F", "4e", 0, 0.25, 0.3298], ["F", "8h", 0, 0.0295, 0.7354], ["F", "16j", 0.1897, 0.1197, 0.037]], "relaxed_in": "r²SCAN", "starting_structure": "a guess, made by putting other elements into another crystal's structure, and relaxing or resizing it with learned potentials"}, "values": {"refractive_index_at_long_wavelengths": 1.62, "electronic_permittivity": 2.61, "refractive_index_at_589_nm": 1.66, "refractive_index_at_589_nm_by_polarisation": {"along a": 1.66, "along b": 1.66, "along c": 1.64}, "birefringence_at_long_wavelengths": 0.009, "birefringence_at_589_nm": 0.023, "abbe_number": 18, "onset_of_direct_absorption_at_1_per_μm_eV": 3.38, "onset_above_band_gap_eV": 0.03, "onset_of_direct_absorption_at_10_per_μm_eV": 3.52, "direct_absorption_at_589_nm_per_μm": 0, "efficiency_of_an_ideal_solar_cell_0.5_μm_thick_by_direct_absorption_percent": 1.8}, "ground_state": {"method": "r²SCAN", "program": "dft", "energy_above_hull_meV_per_atom": 6, "magnetic_order": "antiferromagnetic"}, "notes_on_the_results": {"notes": ["Every transition is moved up by 2.11 eV, which makes the least direct gap 3.38 eV, as in HSE06. The band gap in HSE06 is 3.34 eV, and without phonons nothing is absorbed between the two.", "The transition across r²SCAN's least direct gap, at a point near k = (0.48, 0.24, 0.21), is forbidden or nearly so: its Kane energy 2|p|²/m is under 0.01 eV. No transition at that point up to 3.0 eV higher has a mean Kane energy of 1 eV.", "Up to 10 eV, the mean ε₂, smoothed by 0.1 eV, has 6 peaks, of which the lowest in energy and the most prominent are 0.84 at 3.5 eV, 1.4 at 5.2 eV, 5.8 at 7.1 eV and 1.5 at 8.1 eV.", "The shift exceeds the gap that it corrects, so the strength of the absorption near the edge is uncertain. Where that absorption is strong, the index is uncertain too, even at long wavelengths. In a magnet one shift for all transitions is crude, and those within an ion's own shell, which colour many such crystals, are missing. Its magnetic order, with its orbitals, has less symmetry than the given structure, and so adds to any difference between polarisations. Domains, or warmth, would average that part out. If p, d or f levels of Os form a band edge, spin–orbit coupling mixes them, which can brighten a weak or forbidden transition, though not one that parity forbids.", "The order of its spins splits polarisations that the given structure makes alike, so the spread of the onsets is unsure, and the birefringence may owe something to that order.", "The remaining notes are on the crystal's structure and ground state.", "In rougher runs, whose k-points may differ, another magnetic order lies only 1.9 meV per Cu or Os atom above the one that is given, and has a gap in r²SCAN that is about 0.3 eV narrower.", "In its magnetic order, a distortion strains the crystal by up to 1.0% and shifts atoms by up to 0.03 Å, which is averaged out in the structure that is given.", "Without a U, the gap in r²SCAN of a compound with moments on an open d shell can be several times too narrow."]}, "run_times": {"this_property": ["HSE06 single point with band energies (18 atoms, 3×3×3 k-mesh, bands at 9 k-points, spin-polarised): 79 s on 16 vCPUs (Intel Xeon).", "r²SCAN single point with independent-particle optics (18 atoms, 144 k-points, 151 bands, k·p interpolation between the k-points, spin-polarised): 2.2 min on 16 vCPUs (Intel Xeon).", "r²SCAN single point with independent-particle optics (18 atoms, 144 k-points, 1 k-point for the optics, 34 empty bands, spin-polarised): 70 s on 16 vCPUs (Intel Xeon).", "Together these used 75 vCPU-minutes."]}}